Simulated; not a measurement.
{"formula": "RaGeF6", "space_group": "R-3", "property": "Bader charges", "method": {"name": "r²SCAN, with Bader's analysis of the density", "program": "our DFT code", "known_error": "In our tests on over 100 crystals, our DFT code's and VASP's mean charges of an element differed by 0.01 e in the median, and by about 0.3 e at most, in perchlorates, where our DFT code's match a calculation with all the electrons."}, "notes": ["A Bader charge is not an oxidation state: in a salt it's usually smaller, and in an alloy it also counts how the atoms share the space.", "Our own script averages the atoms' charges, and gives any maximum of the density on a bond between two like atoms of a non-metal or metalloid to those atoms.", "The values leave out spin–orbit coupling.", "The remaining notes are on the crystal's structure and ground state.", "Nearly all the compounds of Ra from which the hull is built are copies of like elements' compounds, so a missing competing phase is likelier than usual.", "The gap of a halide in r²SCAN is typically 25 to 35% too narrow, by our tests."], "values": {"mean_charges_e": {"Ra": 1.82, "Ge": 2.8, "F": -0.77}, "mean_basin_volumes_Å3": {"Ra": 26.5, "Ge": 5.4, "F": 13.9}}, "structure": {"cell": {"a": 7.406, "c": 7.28}, "sites": [["Ra", "3a", 0, 0, 0], ["Ge", "3b", 0, 0, 0.5], ["F", "18f", 0.0749, 0.2223, 0.6473]], "relaxed_in": "r²SCAN", "starting_structure": "a guess, made by putting other elements into another crystal's structure, with its cell estimated from like compounds, by learned potentials and a fit to DFT's volumes"}, "ground_state": {"method": "r²SCAN", "program": "our DFT code", "energy_above_hull_meV_per_atom": 0, "magnetic_order": "none"}, "run_times": {"this_property": ["Our DFT code, r²SCAN single point with Bader charges (8 atoms, 320 k-points): 19 s on 4 vCPUs (Intel Xeon)."]}}